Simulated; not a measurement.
{"series": "Adsorption of the radicals CH3, NH2, OH and F on bare anatase TiO₂(001)", "what_changes": "the element", "about": "These values are gathered from the members' own records, and the series may have further members that aren't given here. A pair of members is compared in the methods that have both. The methods disagree on it if two put it in opposite orders, each by more than any stated margin, and it's otherwise too close to tell if one is within that margin. Signs are counted likewise. A percentage is null where the mean size is within the margin. Agreement between methods doesn't show that they're right.", "quantities": [{"quantity": "adsorption energy, in eV", "methods_and_checks": ["Plane-wave PAW DFT, with one adsorbate in a periodic slab's cell. A learned potential proposed the poses, r²SCAN+rVV10 relaxed the best, and the other functionals took its lowest structure, which they relaxed again on metals and left as it was elsewhere, so another form may be lower in them. Each value is for the lowest structure found in which the adsorbate stays whole, counted from the clean slab and the free adsorbate, and is negative for binding. A member that reacted in every start, or in effect in its lowest structure, is missing. Reactions weren't searched for and no barrier was calculated, so a member with no remark on a lower product may be only metastable too. Members can also differ in their cell, as each one's coverage shows, and unlike surfaces in their slab's thickness and in how fully they're ended."], "members": [{"member": "NH2", "note": "0.8 per nm²; N bonded to the surface's Ti at 2.08 Å, with 1 Ti–O bond of the slab opened; counted from a metastable form of the clean slab; its class is unchecked against measurements", "r²SCAN+rVV10": -1.65, "rev-vdW-DF2": -1.67, "RPBE-D3": -1.56, "HSE06-D3": -1.69, "ωB97M-V": -1.51}, {"member": "OH", "note": "0.8 per nm²; O bonded to the surface's Ti at 1.74 Å, hydrogen-bonded, with 1 Ti–O bond of the slab opened; counted from a metastable form of the clean slab; its class is unchecked against measurements", "r²SCAN+rVV10": -2.43, "rev-vdW-DF2": -2.32, "RPBE-D3": -2.08, "HSE06-D3": -2.45, "ωB97M-V": -2.22}, {"member": "F", "note": "0.8 per nm²; F bonded to the surface's Ti at 1.78 Å, with 1 Ti–O bond of the slab opened; counted from a metastable form of the clean slab; its class is unchecked against measurements", "r²SCAN+rVV10": -3.12, "rev-vdW-DF2": -3.05, "RPBE-D3": -2.84, "HSE06-D3": -3.02, "ωB97M-V": -2.91}], "agreement": {"margin": 0.05, "all methods": {"on_each_member's_sign": {"agree": 3, "disagree": 0}, "on_each_pair's_order": {"agree": 3, "disagree": 0}}, "rev-vdW-DF2 against r²SCAN+rVV10": {"on_each_member's_sign": {"agree": 3, "disagree": 0}, "on_each_pair's_order": {"agree": 3, "disagree": 0}, "mean_difference": 0.0533, "mean_absolute_difference_as_percent_of_the_mean_size": 2.8, "mean_absolute_difference_in_changes_between_members_as_percent_of_their_mean_size": 8.8}, "RPBE-D3 against r²SCAN+rVV10": {"on_each_member's_sign": {"agree": 3, "disagree": 0}, "on_each_pair's_order": {"agree": 3, "disagree": 0}, "mean_difference": 0.24, "mean_absolute_difference_as_percent_of_the_mean_size": 10.0, "mean_absolute_difference_in_changes_between_members_as_percent_of_their_mean_size": 17.7}, "HSE06-D3 against r²SCAN+rVV10": {"on_each_member's_sign": {"agree": 3, "disagree": 0}, "on_each_pair's_order": {"agree": 3, "disagree": 0}, "mean_difference": 0.0133, "mean_absolute_difference_as_percent_of_the_mean_size": 2.2, "mean_absolute_difference_in_changes_between_members_as_percent_of_their_mean_size": 9.5}, "ωB97M-V against r²SCAN+rVV10": {"on_each_member's_sign": {"agree": 3, "disagree": 0}, "on_each_pair's_order": {"agree": 3, "disagree": 0}, "mean_difference": 0.187, "mean_absolute_difference_as_percent_of_the_mean_size": 7.8, "mean_absolute_difference_in_changes_between_members_as_percent_of_their_mean_size": 4.8}}}]}